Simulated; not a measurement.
{"reaction": "Mo((CH3)3CN)2(N(CH3)2)2 + H2 → MoH((CH3)3CNH)((CH3)3CN)(N(CH3)2)2", "what": "Addition in the gas: the H–H bond of H2 adds across Mo=(CH3)3CN, with H going to Mo.", "abbreviations": {"(CH3)3CN": "tert-butylimido, bound by N"}, "about": "One reaction of two uncharged molecules in the gas. The first is a precursor for atomic layer or chemical vapour deposition, a fragment of one or the product of its earlier exchanges, and the other a co-reactant, etchant, by-product or radical that it may meet. Such reactions run where doses overlap, and are only analogues of those on a surface. The reaction was listed by rule, so the same pair may react faster in another way, and its molecules may never have been made. Each is taken as a monomer, though some, such as BH3 and many of Al's, dimerise. Formulas show which atoms are joined, and no multiple bonds.", "method": {"program": "PySCF 2.15.1, in Gaussian basis sets with density fitting. Elements beyond Kr have scalar-relativistic core potentials, and lighter ones no relativity.", "search": "The learned potential OrbMol-v2 searched each molecule's shapes, conformers and spins. It sought the path from random guesses with the bonds half made, and by drawing the free molecules together, and followed each saddle down on both sides. Isomers of one complex are taken to interconvert freely.", "structures": "The lowest few forms of each molecule and the lowest path's saddles were relaxed in ωB97X-D3(BJ), in def2-TZVP with def2-SVP on C and H. So were that path's intermediates, and the reactants' complex and the deepest one where the potential binds them by over 34 kJ/mol, in one whole spin. That functional also gave the harmonic vibrations (by finite differences), the dipoles, the Mayer bond orders and the Hirshfeld charges, whose free atoms are spherical, spin-restricted Hartree–Fock ones.", "energies": "Single points on those structures in def2-TZVPD, with no counterpoise correction. ωB97M-V is the main method, and each molecule has the spin that is lowest in it. Open shells are unrestricted, and so is a singlet saddle, pair's complex or molecule with a partly filled d shell, where ωB97X-D3(BJ) finds that lower. Those states were tested for stability only in that functional, from which the others start. The d⁰ molecules of Cr, Ru and Os were tested too, unless a doubt says otherwise, but are taken as open shells only where all four functionals prefer that by 8 kJ/mol or more, since exact exchange favours it. Other singlet molecules are restricted and untested. r²SCAN has no exact exchange, and usually puts barriers too low. Spin–orbit coupling is left out, but for the levels of free O, OH and halogen atoms, which are from separate first-order PBE0 runs in our DFT code.", "thermal_terms": "Ideal gases at 1 bar, of rigid rotors with unscaled harmonic vibrations, each in one conformer. The entropy of modes under about 100 cm⁻¹ is damped by Grimme's formula. All the methods share these terms.", "rates": "Transition-state theory from the free reactants over each saddle, with Eckart's tunnelling. That is in series with their meeting, as hard spheres 5 Å across, and with the products' parting, by detailed balance with such a meeting (or for a single product, with its falling apart at kT/h). They're forward rates, in the limit of high pressure, with any complex in a steady state. An error of 10 kJ/mol changes one eightfold at 300 °C. The shared entropies' error can be tenfold too, and isn't in the spread."}, "known_errors": ["Against measurements on small molecules, ωB97M-V missed three of our five marks. Its reaction enthalpies are off by 7 kJ/mol on average (8%) in 27 cases with no transition metal, which passed, and by 20 (24%) in 14 with one, which missed. Its 16 rates of abstraction are off threefold on average, which passed. Its 12 other rates are off twentyfold, and their changes between like cases by 106%, which missed. The worst are its only two of transition metals: Ti(NMe2)4 with NH3 is ten million times too slow, for no known reason, and Fe(CO)4 with H2, which changes spin, 20,000 times too fast. Its 20 activation energies are off by 7 kJ/mol (42%), which missed. In that order CCSD(T), which lacks that Ti case, is off by 6%, 16%, elevenfold, eightfold and 21%. Four more cases have no calculated rate. Nearly all the rates are of silanes and germanes, and none is of Mo, W, Ru, Rh or Ir, nor of an exchange between centres, a silylation, an addition to an oxo or a transfer of O.", "In 47 random cases with a rate, most of them small, a separate search from other random starts gave one over ten times higher in 1 (2%), by 300,000 times, and over ten times lower in 2.", "DFT refines only the potential's lowest saddle for a stage, unless that fails. "], "molecules": {"Mo((CH3)3CN)2(N(CH3)2)2": {"spin": "singlet", "charges_e": ["Mo +0.76"], "dipole_D": 0.44, "symmetry_number": 2}, "H2": {"spin": "singlet", "reacting_bonds": ["H–H 0.76 Å, order 1.00"], "dipole_D": 0.0, "symmetry_number": 2}, "MoH((CH3)3CNH)((CH3)3CN)(N(CH3)2)2": {"spin": "singlet", "reacting_bonds": ["Mo–H 1.68 Å, order 0.91", "H–N 1.01 Å, order 0.94"], "charges_e": ["Mo +0.71"], "dipole_D": 0.81, "symmetry_number": 1}}, "the_parted_bond_in_the_product": "H–H 3.66 Å, order 0.00", "reaction_enthalpy_at_298_K_kJ_mol": {"ωB97M-V": 24.6, "PW6B95-D3(BJ)": 29.8, "PBE0-D3(BJ)": 25.8, "r²SCAN-D4": 32.1, "range": "7.5 kJ/mol, 27% of their mean size", "signs": "agree"}, "of_which_zero_point_kJ_mol": 30.9, "reaction_entropy_at_298_K_J_mol_K": -152.3, "ωB97M-V_reaction_free_energy_at_1_bar_kJ_mol": {"100 °C": 80.9, "200 °C": 95.4, "300 °C": 110.0, "400 °C": 124.5}, "paths": [{"whole_spin": "singlet", "tries": 176, "path": "The lowest found. A lower one may exist.", "stages": [{"saddle_between": "the reactants' complex and the product, by descents on the potential, whose saddle is like this one", "imaginary_mode_cm-1": "1578i", "enthalpy_over_the_free_reactants_at_298_K_kJ_mol": {"ωB97M-V": 160.4, "PW6B95-D3(BJ)": 155.8, "PBE0-D3(BJ)": 145.9, "r²SCAN-D4": 146.8, "range": "14.5 kJ/mol, 10% of their mean size", "signs": "agree"}, "of_which_zero_point_kJ_mol": 12.9, "entropy_at_298_K_J_mol_K": -143.6, "parting": ["H–H 1.11 Å, order 0.42"], "forming": ["Mo–H 2.15 Å, order 0.47", "H–N 1.26 Å, order 0.37"], "other_bonds_between_the_two": ["Mo–H 2.01 Å, order 0.24"], "charge_on_the_first_reactants_atoms_e": 0.1, "structure_Å": "Mo 0.00 0.00 0.00; C -0.23 3.70 -0.26; H -0.01 4.71 -0.65; H 0.64 3.33 0.30; H -1.09 3.76 0.43; C -0.55 2.73 -1.41; C -1.82 3.18 -2.15; H -2.05 2.48 -2.97; H -2.68 3.20 -1.46; H -1.69 4.19 -2.58; C 0.63 2.66 -2.39; H 0.42 1.93 -3.19; H 0.83 3.64 -2.85; H 1.54 2.33 -1.86; N -0.78 1.41 -0.85; C 3.41 -0.29 1.82; H 2.82 -0.96 2.45; H 3.69 -0.83 0.90; H 4.33 -0.02 2.36; C 2.61 0.98 1.48; C 2.18 1.71 2.76; H 3.06 2.03 3.33; H 1.57 2.59 2.51; H 1.57 1.04 3.39; C 3.44 1.91 0.59; H 2.87 2.82 0.33; H 4.36 2.22 1.12; H 3.73 1.41 -0.35; N 1.41 0.60 0.76; C 2.22 -1.26 -1.65; H 2.74 -0.40 -1.22; H 2.79 -2.17 -1.41; H 2.23 -1.14 -2.75; N 0.86 -1.34 -1.15; C 0.15 -2.46 -1.75; H -0.02 -2.30 -2.84; H 0.74 -3.39 -1.63; H -0.82 -2.60 -1.28; C -2.49 -0.59 1.60; H -2.93 -0.42 0.62; H -2.91 -1.53 2.01; H -2.79 0.23 2.28; N -1.04 -0.69 1.50; C -0.44 -1.06 2.77; H 0.64 -1.22 2.66; H -0.89 -2.01 3.14; H -0.61 -0.29 3.55; H -1.71 -0.62 -1.14; H -1.50 0.45 -1.26"}]}], "rates": {"°C": [100, 200, 300, 400], "log10_rate_constant_cm3_per_molecule_and_s": {"ωB97M-V": [-35.3, -30.8, -27.8, -25.6], "PW6B95-D3(BJ)": [-34.7, -30.3, -27.4, -25.2], "PBE0-D3(BJ)": [-33.3, -29.2, -26.5, -24.4], "r²SCAN-D4": [-33.4, -29.3, -26.5, -24.5], "range": [2.0, 1.6, 1.3, 1.2]}, "ωB97M-V_log10_chance_per_collision": [-26.5, -22.1, -19.1, -16.9], "ωB97M-V_limited_at_300_°C_by": "a saddle", "ωB97M-V_tunnelling_factor_at_the_highest_saddle": [9.5, 3.2, 2.1, 1.7]}, "doubts": ["A single product has to lose its energy in collisions, so at a reactor's low pressure the rate can be far lower, or the product may fall apart in another way."], "run_times": ["search over shapes, conformers and spins, with the learned potential OrbMol-v2, 2 runs (47 to 49 atoms): 395 to 588 s each on 16 vCPUs (AMD EPYC).", "ωB97X-D3(BJ) relaxations and vibrations, and single points in four functionals, in PySCF, 2 runs (47 to 49 atoms): 9,578 to 15,700 s each on 32 vCPUs (AMD EPYC, Intel Xeon).", "search over shapes, conformers and spins, with the learned potential OrbMol-v2 (2 atoms): 12 s on 4 vCPUs (Intel Xeon).", "ωB97X-D3(BJ) relaxations and vibrations, and single points in four functionals, in PySCF (2 atoms): 8 s on 4 vCPUs (AMD EPYC).", "search for a reaction's path, with the learned potential OrbMol-v2 (49 atoms): 3,510 s on 16 vCPUs (AMD EPYC).", "ωB97X-D3(BJ) saddle search and vibrations, and single points in four functionals, in PySCF (49 atoms): 12,113 s on 32 vCPUs (AMD EPYC).", "search for a reaction's path, with the learned potential OrbMol-v2 (49 atoms): 2,340 s on 32 vCPUs (AMD EPYC)."]}